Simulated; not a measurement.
{"formula": "ScNb4Te8", "space_group": "P6_3/mmc", "property": "orbital make-up of the electronic states", "method": {"name": "r²SCAN+rVV10, with Löwdin's projections of the states", "program": "our DFT code", "known_error": "In our tests on 61 crystals, our DFT code and VASP agreed within 0.05 eV on a centre and 1 point on a share nine times in ten, but another choice of orbitals often changes a share by 10 to 60% of itself, and typically moves a centre by 0.1 eV, or by 0.3 for an early metal's d and 0.7 for a metal's p."}, "notes": ["Our DFT code projects the states on free atoms' orbitals, made orthogonal by Löwdin's method, and our own script averages over energy, so counts and shares are approximate.", "A shell's centre is the mean energy of the middle 80% of its filled states, over all its element's atoms, and its marks are the means around their 10% and 90% points. Its count includes its share of the bonds, so a formally empty shell has one too.", "Energies are from the Fermi level, and states are counted down to −17 eV. A shell may have gaps between its marks, so its centre is a mean and needn't be a level. Weight in a distant band can pull a mark far out, and the centre too.", "Densities of states are of both spins, and are converged to about 5%, except beside narrow peaks and in dips. Those at the Fermi level are averaged over about 0.1 eV, so beside a steep edge they take in its tail.", "The rest of the states lies in shells that aren't named, such as most elements' outer s, or in no orbital, as between the atoms. Most metals' empty p shells aren't projected on, so their neighbours' counts and shares take in part of that weight.", "The d shell of Sc is wide enough to take in part of the neighbours' states, so its weight in the filled states and at the Fermi level can be too high.", "These states are calculated without spin–orbit coupling, which would split Te 5p."], "values": {"filled_shells": {"Sc 3d": {"electrons_per_atom": 1.8, "centre_eV": -2.86, "lower_mark_eV": null, "upper_mark_eV": -0.7}, "Nb 4d": {"electrons_per_atom": 4.4, "centre_eV": -2.27, "lower_mark_eV": null, "upper_mark_eV": -0.4}, "Te 5s": {"electrons_per_atom": 1.7, "centre_eV": -11.53, "lower_mark_eV": -12.4, "upper_mark_eV": -8.7}, "Te 5p": {"electrons_per_atom": 4.2, "centre_eV": -3.21, "lower_mark_eV": -5.1, "upper_mark_eV": -1.4}}, "states_at_the_fermi_level_per_eV_per_atom": 0.41, "mean_states_per_eV_per_atom_in_ranges_from_the_fermi_level": {"−1.5 to 0 eV": 0.57, "−0.3 to 0 eV": 0.33, "0 to 0.3 eV": 0.24, "0 to 1.5 eV": 0.4}, "shares_at_the_fermi_level_percent": {"Nb 4d": 72, "Te 5p": 17, "Sc 3d": 6, "Te 5s": 1, "the rest": 5}, "states_at_the_fermi_level_per_eV_per_atom_of_its_element": {"Sc 3d": 0.3, "Nb 4d": 0.95, "Te 5s": 0.008, "Te 5p": 0.11}}, "structure": {"cell": {"a": 7.471, "c": 14.268}, "sites": [["Sc", "2a", 0, 0, 0], ["Nb", "2b", 0, 0, 0.25], ["Nb", "6h", 0.4882, 0.9764, 0.25], ["Te", "4f", "1/3", "2/3", 0.1159], ["Te", "12k", 0.1703, 0.3406, 0.6271]], "relaxed_in": "r²SCAN+rVV10", "starting_structure": "a guess, made by putting other elements into another crystal's structure, and relaxing or resizing it with learned potentials"}, "ground_state": {"method": "r²SCAN+rVV10", "program": "our DFT code", "energy_above_hull_meV_per_atom": 0, "magnetic_order": "none"}, "notes_on_the_results": {"notes": ["Part of Sc 3d lies far down, among the s bands, which pull its lower mark down to −7.7 eV, so that isn't given as a value.", "Part of Nb 4d lies far down, among the s bands, which pull its lower mark down to −6.6 eV, so that isn't given as a value.", "Within 1.5 eV of the Fermi level the density of states, per eV and atom and averaged over about 0.1 eV, is highest (1.32) at +1.05 eV. It stays above half of that from +0.88 to +1.18 eV. Within 1.5 eV of the Fermi level it is lowest (0.008) at +0.50 eV."]}, "run_times": {"this_property": ["Our DFT code, r²SCAN+rVV10 single point with density of states (26 atoms, 108 k-points, 500-point k-mesh for the density of states): 2.0 min on 16 vCPUs (Intel Xeon)."]}}